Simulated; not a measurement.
{"material": "Fm-3m CsF(100) on C2/c Lu₂SiO₅(10-1)", "family": "junctions of semiconductors and insulators", "design": {"substrate": "Lu2SiO5", "film": "CsF", "fit": 1}, "method": "One abrupt interface between two stoichiometric slabs in vacuum, at 0 K, with the film strained to the substrate. Indices are on the axes of each space group's standard setting. Each crystal was relaxed beforehand in r²SCAN+rVV10 in VASP. The learned potential PET-MAD ranked its faces and endings, and with D3 chose the arrangement, and but for magnetic metals and some other magnets set the film's thinning and inner displacements and each slab's far face, which DFT holds as they are. r²SCAN+rVV10 in our DFT code (PAW, 480 eV, dipole correction) relaxed up to 6 Å on each side of the interface, and the same atoms of each slab alone, for up to three pairs of endings. The values are those of the pair with the highest work of separation less the cost of its two cuts, which is the potential's less what the bare slabs gain in DFT. Band edges are those of the unstrained bulk crystals in HSE06, plus any spin–orbit shift from r²SCAN in VASP, lined up by the atoms' potentials in each slab's middle, and followed to the interface along any field there.", "check_against_measurements": {"summary": "The valence offsets were compared with published measurements on 103 pairs, whatever face was measured, and the conduction offsets on 40, many of them derived from measured gaps. They were 0.91 and 0.93 eV off (root mean square). Half of the valence offsets were within 0.38 eV, but 19 missed by over 1 eV, and the worst by 3.9 eV. Sorted afterwards, those with a face that is said to be made neutral by a partly filled plane, or with a warning of a field, did no better than predicting no change, and those with a gap of over 6 eV were about 1.2 eV off. The work and the dipole are unchecked. About a fifth of the library was added after this comparison: most of its magnets, ordered alloys and semimetals, every crystal of over 24 atoms, and those with Pr, Nd or a noble gas.", "properties": {"valence offset": {"bar": "missed, with a mean error in a change of 0.92 eV, against a bar of 0.35 and 1.76 for predicting no change", "least_change_taken_as_resolved": "0.95 eV"}, "conduction offset": {"bar": "missed, with a mean error in a change of 0.70 eV, against a bar of 0.35 and 1.42 for predicting no change", "least_change_taken_as_resolved": "0.95 eV"}}}, "known_limit": "Where our DFT code holds a lanthanide's 4f shell in the core, it uses pslibrary's PAW files with an added f projector. That projector was set by agreement with VASP, so a repeat in VASP isn't wholly independent. Our DFT code often warns that a k-mesh, which is shifted off Γ, lacks the crystal's symmetry. For 107 bulk crystals with that warning, the HSE06 gaps were within 0.1 eV of VASP's. Its effect on the slabs is untested.", "warnings": ["The 4f electrons of Lu are held in the core, as for a trivalent atom, by pslibrary's PAW files with an added f projector that was set by agreement with VASP.", "Only those faces of Lu₂SiO₅ that have small cells were tried, so it may have one of lower energy.", "Nothing tests how far the two crystals would react in time, or whether this interface could be grown. Other faces, endings or oxygen contents can give very different values."], "caution": "Some of these results are doubtful; see the notes after them.", "substrate": {"formula": "Lu2SiO5", "space_group": "C2/c", "lattice_lengths_A": [14.141, 6.564, 10.09], "face": "(10-1)", "cells_in_the_ending": 1, "outer_planes_before_relaxing": "O₄, Lu₂ at 0.4 Å, Si₂O₂ at 1.0 Å, Lu₂O₂ at 1.7 Å", "on_the_relaxed_bare_face": "each element's outermost atom lies at a depth of 0.0 Å for O, 0.7 Å for Lu and 0.9 Å for Si", "hse06_gap_eV": 6.52, "r2scan_rvv10_gap_without_spin_orbit_coupling_eV": 5.37, "spin_orbit_coupling_included": true, "bare_ionisation_energy_eV": 8.35, "bare_electron_affinity_eV": 1.84}, "film": {"formula": "CsF", "space_group": "Fm-3m", "lattice_lengths_A": [5.951, 5.951, 5.951], "face": "(100)", "cells_in_the_ending": 1, "outer_planes_before_relaxing": "CsF, CsF at 3.0 Å", "on_the_relaxed_bare_face": "each element's outermost atom lies at a depth of 0.0 Å for Cs and 0.1 Å for F", "note": "The lattice lengths are the unstrained crystal's, and the bare levels the strained film's.", "hse06_gap_eV": 7.35, "r2scan_rvv10_gap_without_spin_orbit_coupling_eV": 6.09, "spin_orbit_coupling_included": true, "bare_ionisation_energy_eV": 6.84, "bare_electron_affinity_eV": -0.5}, "fit": "9 cells of CsF(100) on 2 of Lu₂SiO₅(10-1), with [01-1] along [101], in 160.9 Å² and 382 atoms; the film is strained by +4.0% and −2.9% in the plane and −0.1% along its normal", "values": {"valence_offset_eV": -0.5, "conduction_offset_eV": 0.33, "work_of_separation_J_per_m2": 0.56, "shortest_distance_across_A": 2.07, "interface_dipole_eV": -2.01, "alignment": "straddling (type I), with the lower conduction edge in Lu₂SiO₅ and the higher valence edge in Lu₂SiO₅"}, "standard_errors": {}, "definitions": {"valence_offset_eV": "The film's valence edge less the substrate's.", "conduction_offset_eV": "The film's conduction edge less the substrate's.", "work_of_separation_J_per_m2": "The energy to part the interface into two relaxed slabs, with the film still strained.", "shortest_distance_across_A": "The shortest distance between an atom of the substrate and one of the film.", "interface_dipole_eV": "How far joining raises the film's levels against the substrate's, from where a common vacuum level puts them."}, "search": ["the learned potential PET-MAD, with D3's dispersion, relaxed 32 placings, and has a work of separation of 0.55 J/m² for this one", "Lu₂SiO₅ ends, before relaxing and in one cell of its face, in O₄, Lu₂ at 0.4 Å, Si₂O₂ at 1.0 Å, Lu₂O₂ at 1.7 Å", "CsF ends, before relaxing and in one cell of its face, in CsF, CsF at 3.0 Å"], "other_endings": [], "bonding": "shortest distance across 2.07 Å (F–Lu, the film's atom first); contacts within 1.17 times their covalent radii and 0.7 Å of both atoms' shortest: F–Lu 1.9 per nm² at 2.07–2.09 Å, Cs–O 6.2 per nm² at 2.91–3.51 Å, Cs–Si 1.2 per nm² at 3.70–3.83 Å, Cs–Lu 0.6 per nm² at 3.70 Å", "structure": {"cell_A": [[0.0, 12.253, 0.0], [-13.128, 0.0, 0.0], [0.0, 0.0, 53.76]], "symbols": "O O O O Lu Lu O O Si Si Lu Lu O O O O O O O O Lu Lu Si Si O O Lu Lu O O O O O O O O Lu Lu O O Si Si Lu Lu O O O O O O O O Lu Lu Si Si O O Lu Lu O O O O O O O O Lu Lu O O Si Si Lu Lu O O O O O O O O Lu Lu Si Si O O Lu Lu O O O O O O O O Lu Lu O O Si Si Lu Lu O O O O O O O O Lu Lu Si Si O O Lu Lu O O O O O O O O Lu Lu O O Si Si Lu Lu O O O O O O O O Lu Lu Si Si O O Lu Lu O O O O O O O O Lu Lu O O Si Si Lu Lu O O O O O O O O Lu Lu Si Si O O Lu Lu O O O O O O O O Lu Lu O O Si Si Lu Lu O O O O O O O O Lu Lu Si Si O O Lu Lu O O O O O O O O Lu Lu O O Si Si Lu Lu O O O O O O O O Lu Lu Si Si O O Lu Lu O O O O Cs F Cs F Cs F Cs F Cs F Cs F Cs F Cs F Cs F Cs F Cs F Cs F Cs F Cs F Cs F Cs F Cs F Cs F Cs F Cs F Cs F Cs F Cs F Cs F Cs F Cs F Cs F Cs F Cs F Cs F Cs F Cs F Cs F Cs F Cs F Cs F Cs F Cs F Cs F Cs F Cs F Cs F Cs F Cs F Cs F Cs F Cs F Cs F Cs F Cs F Cs F Cs F Cs F Cs F Cs F Cs F Cs F Cs F Cs F Cs F Cs F Cs F Cs F", "substrate_atoms": 256, "positions_from_the_learned_potential_A": [[-4.99, 6.61, 7.02], [-4.85, 0.48, 7.01], [-6.1, 9.15, 6.86], [-3.74, 3.03, 6.87], [-4.95, 4.59, 7.59], [-4.89, 10.71, 7.59], [-2.86, 10.24, 7.82], [-0.42, 4.11, 7.81], [-5.79, 7.82, 7.71], [-4.05, 1.69, 7.71], [-0.72, 2.13, 8.57], [-2.56, 8.26, 8.57], [-4.76, 8.42, 8.88], [-5.09, 2.29, 8.88], [-2.7, 1.16, 8.52], [-0.58, 7.29, 8.51], [-0.4, 12.23, 9.24], [-2.88, 6.1, 9.25], [-5.23, 5.07, 9.76], [-4.62, 11.19, 9.76], [-2.42, 11.43, 9.57], [-0.86, 5.31, 9.57], [-3.88, 5.7, 10.46], [-5.96, 11.82, 10.45], [-0.74, 3.16, 10.39], [-2.55, 9.29, 10.39], [-4.9, 9.03, 10.96], [-4.95, 2.9, 10.96], [-3.3, 4.39, 11.21], [-6.54, 10.52, 11.21], [-4.21, 6.93, 11.42], [-5.64, 0.8, 11.42], [-2.32, 11.74, 11.85], [-0.96, 5.61, 11.85], [-3.25, 1.99, 12.13], [-0.03, 8.12, 12.13], [-1.68, 9.61, 12.34], [-1.6, 3.48, 12.34], [-5.92, 3.15, 12.83], [-3.93, 9.28, 12.83], [-2.67, 0.68, 12.89], [-0.61, 6.81, 12.89], [-4.1, 7.18, 13.59], [-5.75, 1.05, 13.59], [-1.36, 1.28, 13.67], [-1.92, 7.41, 13.67], [-6.09, 6.33, 14.0], [-3.75, 0.2, 14.0], [-3.75, 5.1, 14.23], [-6.09, 11.23, 14.23], [-1.92, 10.15, 14.56], [-1.36, 4.02, 14.56], [-5.75, 4.25, 14.64], [-4.1, 10.38, 14.64], [-0.61, 10.75, 15.35], [-2.67, 4.62, 15.35], [-3.93, 8.28, 15.4], [-5.92, 2.15, 15.4], [-1.6, 1.82, 15.89], [-1.68, 7.95, 15.89], [-0.04, 9.43, 16.1], [-3.24, 3.3, 16.1], [-0.98, 11.97, 16.34], [-2.3, 5.84, 16.34], [-5.58, 4.53, 16.83], [-4.26, 10.66, 16.83], [-6.53, 7.07, 17.07], [-3.32, 0.94, 17.07], [-4.96, 2.42, 17.27], [-4.88, 8.55, 17.27], [-2.64, 8.22, 17.77], [-0.64, 2.09, 17.77], [-5.96, 5.74, 17.82], [-3.89, 11.87, 17.82], [-0.82, 12.24, 18.52], [-2.46, 6.12, 18.52], [-4.65, 6.35, 18.61], [-5.2, 0.22, 18.61], [-2.81, 11.4, 18.94], [-0.47, 5.27, 18.94], [-0.47, 10.16, 19.16], [-2.81, 4.04, 19.16], [-5.2, 2.96, 19.49], [-4.65, 9.09, 19.49], [-2.46, 9.32, 19.58], [-0.82, 3.19, 19.58], [-3.89, 3.56, 20.28], [-5.96, 9.69, 20.28], [-0.64, 1.09, 20.33], [-2.64, 7.22, 20.33], [-4.89, 6.86, 20.84], [-4.96, 0.76, 20.83], [-3.31, 2.23, 21.02], [-6.54, 8.38, 21.03], [-4.23, 4.74, 21.33], [-5.59, 10.91, 21.27], [-2.31, 9.64, 21.81], [-0.95, 3.46, 21.75], [-3.37, 12.1, 22.24], [-0.05, 5.99, 21.9], [-1.67, 7.49, 22.23], [-1.62, 1.33, 22.24], [-5.87, 1.14, 22.73], [-4.0, 7.14, 22.78], [-2.63, 10.79, 22.9], [-0.56, 4.69, 22.7], [-4.0, 4.99, 23.61], [-5.57, 11.25, 23.49], [-1.31, 11.49, 23.57], [-1.85, 5.32, 23.47], [-6.05, 4.23, 23.83], [-3.66, 10.24, 24.05], [-3.78, 2.99, 24.65], [-6.15, 9.23, 24.03], [-1.9, 8.0, 24.44], [-1.34, 2.05, 24.29], [-5.78, 2.14, 24.54], [-4.26, 8.1, 24.59], [-0.6, 8.7, 25.15], [-2.39, 2.58, 25.44], [-3.7, 6.18, 25.37], [-6.05, 0.15, 25.32], [-1.21, 11.94, 25.94], [-1.62, 5.95, 25.69], [-12.84, 7.46, 25.74], [-2.6, 1.28, 26.37], [-1.1, 9.82, 26.19], [-1.72, 3.88, 26.13], [-11.55, 6.61, 7.02], [-11.42, 0.48, 7.01], [-12.67, 9.15, 6.86], [-10.3, 3.03, 6.87], [-11.52, 4.59, 7.59], [-11.45, 10.71, 7.59], [-9.42, 10.24, 7.82], [-6.98, 4.11, 7.81], [-12.36, 7.82, 7.71], [-10.61, 1.69, 7.71], [-7.28, 2.13, 8.57], [-9.13, 8.26, 8.57], [-11.33, 8.42, 8.88], [-11.65, 2.29, 8.88], [-9.27, 1.16, 8.52], [-7.14, 7.29, 8.51], [-6.96, 12.23, 9.24], [-9.44, 6.1, 9.25], [-11.79, 5.07, 9.76], [-11.18, 11.19, 9.76], [-8.99, 11.43, 9.57], [-7.42, 5.31, 9.57], [-10.45, 5.7, 10.46], [-12.52, 11.82, 10.45], [-7.3, 3.16, 10.39], [-9.11, 9.29, 10.39], [-11.46, 9.03, 10.96], [-11.51, 2.9, 10.96], [-9.87, 4.39, 11.21], [-13.11, 10.52, 11.21], [-10.77, 6.93, 11.42], [-12.2, 0.8, 11.42], [-8.89, 11.74, 11.85], [-7.52, 5.61, 11.85], [-9.81, 1.99, 12.13], [-6.6, 8.12, 12.13], [-8.25, 9.61, 12.34], [-8.16, 3.48, 12.34], [-12.48, 3.15, 12.83], [-10.49, 9.28, 12.83], [-9.24, 0.68, 12.89], [-7.17, 6.81, 12.89], [-10.66, 7.18, 13.59], [-12.31, 1.05, 13.59], [-7.93, 1.28, 13.67], [-8.48, 7.41, 13.67], [-12.66, 6.33, 14.0], [-10.32, 0.2, 14.0], [-10.32, 5.1, 14.23], [-12.66, 11.23, 14.23], [-8.48, 10.15, 14.56], [-7.93, 4.02, 14.56], [-12.31, 4.25, 14.64], [-10.66, 10.38, 14.64], [-7.17, 10.75, 15.35], [-9.24, 4.62, 15.35], [-10.49, 8.28, 15.4], [-12.48, 2.15, 15.4], [-8.16, 1.82, 15.89], [-8.25, 7.95, 15.89], [-6.6, 9.43, 16.1], [-9.81, 3.3, 16.1], [-7.55, 11.97, 16.34], [-8.86, 5.84, 16.34], [-12.15, 4.53, 16.83], [-10.83, 10.66, 16.83], [-13.09, 7.07, 17.07], [-9.88, 0.94, 17.07], [-11.53, 2.42, 17.27], [-11.45, 8.55, 17.27], [-9.2, 8.22, 17.77], [-7.21, 2.09, 17.77], [-12.52, 5.74, 17.82], [-10.45, 11.87, 17.82], [-7.38, 12.24, 18.52], [-9.03, 6.12, 18.52], [-11.21, 6.35, 18.61], [-11.76, 0.22, 18.61], [-9.38, 11.4, 18.94], [-7.03, 5.27, 18.94], [-7.03, 10.16, 19.16], [-9.38, 4.04, 19.16], [-11.76, 2.96, 19.49], [-11.21, 9.09, 19.49], [-9.03, 9.32, 19.58], [-7.38, 3.19, 19.58], [-10.45, 3.56, 20.28], [-12.52, 9.69, 20.28], [-7.21, 1.09, 20.33], [-9.2, 7.22, 20.33], [-11.46, 6.87, 20.83], [-11.53, 0.76, 20.8], [-9.88, 2.24, 21.04], [-13.1, 8.37, 21.02], [-10.8, 4.75, 21.31], [-12.16, 10.91, 21.27], [-8.95, 9.59, 21.78], [-7.55, 3.46, 21.76], [-9.94, 12.11, 22.14], [-6.61, 5.99, 21.91], [-8.24, 7.48, 22.23], [-8.18, 1.34, 22.21], [-12.43, 1.13, 22.7], [-10.56, 7.13, 22.75], [-9.25, 10.79, 22.8], [-7.13, 4.69, 22.72], [-10.56, 4.99, 23.57], [-12.18, 11.27, 23.48], [-7.87, 11.48, 23.38], [-8.41, 5.34, 23.49], [-12.6, 4.27, 23.83], [-10.2, 10.35, 24.05], [-10.34, 3.05, 24.78], [-12.69, 9.24, 24.0], [-8.52, 8.03, 24.43], [-8.0, 1.93, 24.33], [-12.31, 2.16, 24.48], [-10.81, 8.1, 24.56], [-7.23, 8.75, 25.17], [-8.94, 2.61, 25.54], [-10.33, 6.15, 25.32], [-12.4, 0.2, 25.34], [-8.07, 11.96, 25.51], [-8.25, 5.99, 25.73], [-6.45, 7.49, 25.85], [-9.12, 1.31, 26.5], [-7.75, 9.96, 26.1], [-8.15, 3.88, 26.14], [-7.38, 4.74, 46.9], [-5.2, 6.78, 46.8], [-5.18, 6.79, 43.9], [-7.38, 4.74, 43.96], [-7.38, 4.74, 40.92], [-5.19, 6.78, 40.92], [-5.19, 6.78, 37.95], [-7.38, 4.74, 37.95], [-7.38, 4.74, 34.98], [-5.19, 6.78, 34.98], [-5.15, 6.83, 32.04], [-7.4, 4.83, 32.04], [-7.15, 4.65, 29.08], [-5.07, 6.77, 29.27], [-7.38, 8.82, 46.9], [-5.2, 10.86, 46.8], [-5.18, 10.87, 43.9], [-7.38, 8.83, 43.96], [-7.38, 8.82, 40.92], [-5.19, 10.86, 40.92], [-5.19, 10.86, 37.95], [-7.38, 8.82, 37.95], [-7.38, 8.82, 34.98], [-5.19, 10.86, 34.98], [-5.22, 10.84, 32.04], [-7.44, 8.82, 31.97], [-7.28, 8.85, 28.88], [-5.2, 10.85, 29.2], [-7.38, 0.65, 46.9], [-5.2, 2.7, 46.8], [-5.18, 2.7, 43.9], [-7.38, 0.66, 43.96], [-7.38, 0.65, 40.92], [-5.19, 2.69, 40.92], [-5.19, 2.69, 37.95], [-7.38, 0.65, 37.95], [-7.38, 0.65, 34.98], [-5.19, 2.69, 34.98], [-5.2, 2.72, 32.1], [-7.41, 0.67, 31.97], [-7.37, 0.65, 29.04], [-5.26, 2.54, 29.25], [-3.0, 4.74, 46.9], [-0.82, 6.78, 46.8], [-0.81, 6.79, 43.9], [-3.01, 4.74, 43.96], [-3.0, 4.74, 40.92], [-0.81, 6.78, 40.92], [-0.81, 6.78, 37.95], [-3.0, 4.74, 37.95], [-3.0, 4.74, 34.98], [-0.81, 6.78, 34.98], [-0.83, 6.73, 31.84], [-2.99, 4.75, 31.98], [-3.09, 4.46, 28.91], [-1.56, 6.57, 27.71], [-3.0, 8.82, 46.9], [-0.82, 10.86, 46.8], [-0.81, 10.87, 43.9], [-3.01, 8.83, 43.96], [-3.0, 8.82, 40.92], [-0.81, 10.86, 40.92], [-0.81, 10.86, 37.95], [-3.0, 8.82, 37.95], [-3.0, 8.82, 34.98], [-0.81, 10.86, 34.98], [-0.79, 10.93, 32.0], [-2.87, 8.9, 31.75], [-3.22, 8.78, 28.72], [-0.72, 11.83, 28.01], [-3.0, 0.65, 46.9], [-0.82, 2.7, 46.8], [-0.81, 2.7, 43.9], [-3.01, 0.66, 43.96], [-3.0, 0.65, 40.92], [-0.81, 2.69, 40.92], [-0.81, 2.69, 37.95], [-3.0, 0.65, 37.95], [-3.0, 0.65, 34.98], [-0.81, 2.69, 34.98], [-0.69, 2.77, 31.93], [-2.97, 0.64, 32.06], [-3.2, 0.65, 29.15], [-0.39, 3.29, 29.23], [-11.76, 4.74, 46.9], [-9.57, 6.78, 46.8], [-9.56, 6.79, 43.9], [-11.76, 4.74, 43.96], [-11.75, 4.74, 40.92], [-9.57, 6.78, 40.92], [-9.57, 6.78, 37.95], [-11.75, 4.74, 37.95], [-11.75, 4.74, 34.98], [-9.57, 6.78, 34.98], [-9.58, 6.8, 31.88], [-11.74, 4.96, 32.14], [-11.61, 5.13, 28.06], [-8.8, 6.63, 27.66], [-11.76, 8.82, 46.9], [-9.57, 10.86, 46.8], [-9.56, 10.87, 43.9], [-11.76, 8.83, 43.96], [-11.75, 8.82, 40.92], [-9.57, 10.86, 40.92], [-9.57, 10.86, 37.95], [-11.75, 8.82, 37.95], [-11.75, 8.82, 34.98], [-9.57, 10.86, 34.98], [-9.6, 10.87, 31.91], [-11.89, 8.82, 31.36], [-11.94, 9.49, 28.48], [-9.62, 10.96, 29.02], [-11.76, 0.65, 46.9], [-9.57, 2.7, 46.8], [-9.56, 2.7, 43.9], [-11.76, 0.66, 43.96], [-11.75, 0.65, 40.92], [-9.57, 2.69, 40.92], [-9.57, 2.69, 37.95], [-11.75, 0.65, 37.95], [-11.75, 0.65, 34.98], [-9.57, 2.69, 34.98], [-9.64, 2.77, 32.01], [-11.76, 0.62, 31.89], [-11.44, 1.21, 28.7], [-9.7, 3.41, 29.29]], "relaxed_positions_A": [[-4.99, 6.61, 7.02], [-4.85, 0.48, 7.01], [-6.1, 9.15, 6.86], [-3.74, 3.03, 6.87], [-4.95, 4.59, 7.59], [-4.89, 10.71, 7.59], [-2.86, 10.24, 7.82], [-0.42, 4.11, 7.81], [-5.79, 7.82, 7.71], [-4.05, 1.69, 7.71], [-0.72, 2.13, 8.57], [-2.56, 8.26, 8.57], [-4.76, 8.42, 8.88], [-5.09, 2.29, 8.88], [-2.7, 1.16, 8.52], [-0.58, 7.29, 8.51], [-0.4, 12.23, 9.24], [-2.88, 6.1, 9.25], [-5.23, 5.07, 9.76], [-4.62, 11.19, 9.76], [-2.42, 11.43, 9.57], [-0.86, 5.31, 9.57], [-3.88, 5.7, 10.46], [-5.96, 11.82, 10.45], [-0.74, 3.16, 10.39], [-2.55, 9.29, 10.39], [-4.9, 9.03, 10.96], [-4.95, 2.9, 10.96], [-3.3, 4.39, 11.21], [-6.54, 10.52, 11.21], [-4.21, 6.93, 11.42], [-5.64, 0.8, 11.42], [-2.32, 11.74, 11.85], [-0.96, 5.61, 11.85], [-3.25, 1.99, 12.13], [-0.03, 8.12, 12.13], [-1.68, 9.61, 12.34], [-1.6, 3.48, 12.34], [-5.92, 3.15, 12.83], [-3.93, 9.28, 12.83], [-2.67, 0.68, 12.89], [-0.61, 6.81, 12.89], [-4.1, 7.18, 13.59], [-5.75, 1.05, 13.59], [-1.36, 1.28, 13.67], [-1.92, 7.41, 13.67], [-6.09, 6.33, 14.0], [-3.75, 0.2, 14.0], [-3.75, 5.1, 14.23], [-6.09, 11.23, 14.23], [-1.92, 10.15, 14.56], [-1.36, 4.02, 14.56], [-5.75, 4.25, 14.64], [-4.1, 10.38, 14.64], [-0.61, 10.75, 15.35], [-2.67, 4.62, 15.35], [-3.93, 8.28, 15.4], [-5.92, 2.15, 15.4], [-1.6, 1.82, 15.89], [-1.68, 7.95, 15.89], [-0.04, 9.43, 16.1], [-3.24, 3.3, 16.1], [-0.98, 11.97, 16.34], [-2.3, 5.84, 16.34], [-5.58, 4.53, 16.83], [-4.26, 10.66, 16.83], [-6.53, 7.07, 17.07], [-3.32, 0.94, 17.07], [-4.96, 2.42, 17.27], [-4.88, 8.55, 17.27], [-2.64, 8.22, 17.77], [-0.64, 2.09, 17.77], [-5.96, 5.74, 17.82], [-3.89, 11.87, 17.82], [-0.82, 12.24, 18.52], [-2.46, 6.12, 18.52], [-4.65, 6.35, 18.61], [-5.2, 0.22, 18.61], [-2.81, 11.4, 18.94], [-0.47, 5.27, 18.94], [-0.47, 10.16, 19.16], [-2.81, 4.04, 19.16], [-5.2, 2.96, 19.49], [-4.65, 9.09, 19.49], [-2.46, 9.32, 19.58], [-0.82, 3.19, 19.58], [-3.89, 3.56, 20.28], [-5.96, 9.69, 20.28], [-0.64, 1.09, 20.33], [-2.64, 7.22, 20.33], [-4.89, 6.86, 20.83], [-4.96, 0.76, 20.81], [-3.32, 2.23, 21.03], [-6.54, 8.38, 21.03], [-4.23, 4.76, 21.31], [-5.59, 10.92, 21.27], [-2.3, 9.63, 21.78], [-0.96, 3.46, 21.73], [-3.35, 12.12, 22.18], [-0.05, 6.01, 21.87], [-1.68, 7.49, 22.2], [-1.61, 1.34, 22.22], [-5.87, 1.12, 22.68], [-4.0, 7.14, 22.73], [-2.63, 10.8, 22.86], [-0.56, 4.7, 22.68], [-4.01, 5.02, 23.56], [-5.58, 11.25, 23.45], [-1.31, 11.5, 23.54], [-1.86, 5.34, 23.44], [-6.02, 4.22, 23.78], [-3.68, 10.25, 23.99], [-3.76, 3.01, 24.55], [-6.14, 9.24, 24.02], [-1.93, 8.02, 24.39], [-1.31, 2.05, 24.26], [-5.75, 2.13, 24.46], [-4.25, 8.12, 24.51], [-0.61, 8.72, 25.09], [-2.38, 2.61, 25.38], [-3.72, 6.21, 25.29], [-6.02, 0.17, 25.25], [-1.2, 11.98, 25.87], [-1.65, 6.0, 25.64], [-12.89, 7.46, 25.67], [-2.61, 1.31, 26.31], [-1.08, 9.86, 26.1], [-1.75, 3.93, 26.06], [-11.55, 6.61, 7.02], [-11.42, 0.48, 7.01], [-12.67, 9.15, 6.86], [-10.3, 3.03, 6.87], [-11.52, 4.59, 7.59], [-11.45, 10.71, 7.59], [-9.42, 10.24, 7.82], [-6.98, 4.11, 7.81], [-12.36, 7.82, 7.71], [-10.61, 1.69, 7.71], [-7.28, 2.13, 8.57], [-9.13, 8.26, 8.57], [-11.33, 8.42, 8.88], [-11.65, 2.29, 8.88], [-9.27, 1.16, 8.52], [-7.14, 7.29, 8.51], [-6.96, 12.23, 9.24], [-9.44, 6.1, 9.25], [-11.79, 5.07, 9.76], [-11.18, 11.19, 9.76], [-8.99, 11.43, 9.57], [-7.42, 5.31, 9.57], [-10.45, 5.7, 10.46], [-12.52, 11.82, 10.45], [-7.3, 3.16, 10.39], [-9.11, 9.29, 10.39], [-11.46, 9.03, 10.96], [-11.51, 2.9, 10.96], [-9.87, 4.39, 11.21], [-13.11, 10.52, 11.21], [-10.77, 6.93, 11.42], [-12.2, 0.8, 11.42], [-8.89, 11.74, 11.85], [-7.52, 5.61, 11.85], [-9.81, 1.99, 12.13], [-6.6, 8.12, 12.13], [-8.25, 9.61, 12.34], [-8.16, 3.48, 12.34], [-12.48, 3.15, 12.83], [-10.49, 9.28, 12.83], [-9.24, 0.68, 12.89], [-7.17, 6.81, 12.89], [-10.66, 7.18, 13.59], [-12.31, 1.05, 13.59], [-7.93, 1.28, 13.67], [-8.48, 7.41, 13.67], [-12.66, 6.33, 14.0], [-10.32, 0.2, 14.0], [-10.32, 5.1, 14.23], [-12.66, 11.23, 14.23], [-8.48, 10.15, 14.56], [-7.93, 4.02, 14.56], [-12.31, 4.25, 14.64], [-10.66, 10.38, 14.64], [-7.17, 10.75, 15.35], [-9.24, 4.62, 15.35], [-10.49, 8.28, 15.4], [-12.48, 2.15, 15.4], [-8.16, 1.82, 15.89], [-8.25, 7.95, 15.89], [-6.6, 9.43, 16.1], [-9.81, 3.3, 16.1], [-7.55, 11.97, 16.34], [-8.86, 5.84, 16.34], [-12.15, 4.53, 16.83], [-10.83, 10.66, 16.83], [-13.09, 7.07, 17.07], [-9.88, 0.94, 17.07], [-11.53, 2.42, 17.27], [-11.45, 8.55, 17.27], [-9.2, 8.22, 17.77], [-7.21, 2.09, 17.77], [-12.52, 5.74, 17.82], [-10.45, 11.87, 17.82], [-7.38, 12.24, 18.52], [-9.03, 6.12, 18.52], [-11.21, 6.35, 18.61], [-11.76, 0.22, 18.61], [-9.38, 11.4, 18.94], [-7.03, 5.27, 18.94], [-7.03, 10.16, 19.16], [-9.38, 4.04, 19.16], [-11.76, 2.96, 19.49], [-11.21, 9.09, 19.49], [-9.03, 9.32, 19.58], [-7.38, 3.19, 19.58], [-10.45, 3.56, 20.28], [-12.52, 9.69, 20.28], [-7.21, 1.09, 20.33], [-9.2, 7.22, 20.33], [-11.46, 6.87, 20.81], [-11.53, 0.76, 20.78], [-9.89, 2.24, 21.04], [-13.1, 8.37, 21.02], [-10.8, 4.76, 21.3], [-12.16, 10.92, 21.27], [-8.93, 9.59, 21.76], [-7.55, 3.46, 21.74], [-9.92, 12.13, 22.1], [-6.61, 6.0, 21.89], [-8.25, 7.48, 22.2], [-8.17, 1.34, 22.19], [-12.43, 1.11, 22.66], [-10.55, 7.13, 22.71], [-9.25, 10.8, 22.77], [-7.13, 4.69, 22.69], [-10.56, 5.02, 23.53], [-12.19, 11.28, 23.45], [-7.87, 11.49, 23.37], [-8.41, 5.35, 23.47], [-12.58, 4.26, 23.78], [-10.23, 10.34, 23.99], [-10.32, 3.07, 24.7], [-12.69, 9.26, 23.95], [-8.55, 8.06, 24.38], [-7.96, 1.96, 24.29], [-12.29, 2.15, 24.41], [-10.83, 8.11, 24.48], [-7.25, 8.77, 25.13], [-8.93, 2.64, 25.47], [-10.33, 6.19, 25.25], [-12.4, 0.22, 25.27], [-8.03, 12.0, 25.47], [-8.27, 6.03, 25.68], [-6.52, 7.49, 25.83], [-9.1, 1.34, 26.44], [-7.75, 10.0, 26.05], [-8.19, 3.93, 26.08], [-7.38, 4.78, 46.79], [-5.2, 6.82, 46.69], [-5.18, 6.83, 43.79], [-7.38, 4.78, 43.85], [-7.38, 4.77, 40.81], [-5.19, 6.82, 40.81], [-5.19, 6.82, 37.84], [-7.38, 4.77, 37.84], [-7.38, 4.77, 34.87], [-5.19, 6.82, 34.87], [-5.16, 6.83, 31.96], [-7.39, 4.83, 31.96], [-7.15, 4.66, 29.0], [-5.07, 6.79, 29.19], [-7.38, 8.86, 46.79], [-5.2, 10.9, 46.69], [-5.18, 10.91, 43.79], [-7.38, 8.87, 43.85], [-7.38, 8.86, 40.81], [-5.19, 10.9, 40.81], [-5.19, 10.9, 37.84], [-7.38, 8.86, 37.84], [-7.38, 8.86, 34.87], [-5.19, 10.9, 34.87], [-5.23, 10.85, 31.96], [-7.44, 8.82, 31.91], [-7.29, 8.83, 28.83], [-5.23, 10.84, 29.12], [-7.38, 0.69, 46.79], [-5.2, 2.73, 46.69], [-5.18, 2.74, 43.79], [-7.38, 0.7, 43.85], [-7.38, 0.69, 40.81], [-5.19, 2.73, 40.81], [-5.19, 2.73, 37.84], [-7.38, 0.69, 37.84], [-7.38, 0.69, 34.87], [-5.19, 2.73, 34.87], [-5.19, 2.74, 31.99], [-7.41, 0.68, 31.9], [-7.4, 0.65, 29.01], [-5.27, 2.55, 29.12], [-3.01, 4.78, 46.79], [-0.82, 6.82, 46.69], [-0.81, 6.83, 43.79], [-3.01, 4.78, 43.85], [-3.0, 4.77, 40.81], [-0.81, 6.82, 40.81], [-0.81, 6.82, 37.84], [-3.0, 4.77, 37.84], [-3.0, 4.77, 34.87], [-0.81, 6.82, 34.87], [-0.83, 6.76, 31.82], [-2.98, 4.76, 31.91], [-3.08, 4.46, 28.86], [-1.62, 6.6, 27.62], [-3.01, 8.86, 46.79], [-0.82, 10.9, 46.69], [-0.81, 10.91, 43.79], [-3.01, 8.87, 43.85], [-3.0, 8.86, 40.81], [-0.81, 10.9, 40.81], [-0.81, 10.9, 37.84], [-3.0, 8.86, 37.84], [-3.0, 8.86, 34.87], [-0.81, 10.9, 34.87], [-0.79, 10.95, 31.92], [-2.89, 8.91, 31.71], [-3.24, 8.8, 28.69], [-0.74, 11.87, 27.91], [-3.01, 0.69, 46.79], [-0.82, 2.73, 46.69], [-0.81, 2.74, 43.79], [-3.01, 0.7, 43.85], [-3.0, 0.69, 40.81], [-0.81, 2.73, 40.81], [-0.81, 2.73, 37.84], [-3.0, 0.69, 37.84], [-3.0, 0.69, 34.87], [-0.81, 2.73, 34.87], [-0.69, 2.78, 31.84], [-2.97, 0.66, 31.98], [-3.23, 0.64, 29.07], [-0.37, 3.25, 29.13], [-11.76, 4.78, 46.79], [-9.57, 6.82, 46.69], [-9.56, 6.83, 43.79], [-11.76, 4.78, 43.85], [-11.75, 4.77, 40.81], [-9.57, 6.82, 40.81], [-9.57, 6.82, 37.84], [-11.75, 4.77, 37.84], [-11.75, 4.77, 34.87], [-9.57, 6.82, 34.87], [-9.58, 6.8, 31.84], [-11.75, 4.95, 32.04], [-11.59, 5.07, 27.97], [-8.82, 6.63, 27.59], [-11.76, 8.86, 46.79], [-9.57, 10.9, 46.69], [-9.56, 10.91, 43.79], [-11.76, 8.87, 43.85], [-11.75, 8.86, 40.81], [-9.57, 10.9, 40.81], [-9.57, 10.9, 37.84], [-11.75, 8.86, 37.84], [-11.75, 8.86, 34.87], [-9.57, 10.9, 34.87], [-9.61, 10.87, 31.83], [-11.88, 8.84, 31.34], [-11.96, 9.48, 28.4], [-9.65, 10.94, 28.95], [-11.76, 0.69, 46.79], [-9.57, 2.73, 46.69], [-9.56, 2.74, 43.79], [-11.76, 0.7, 43.85], [-11.75, 0.69, 40.81], [-9.57, 2.73, 40.81], [-9.57, 2.73, 37.84], [-11.75, 0.69, 37.84], [-11.75, 0.69, 34.87], [-9.57, 2.73, 34.87], [-9.64, 2.78, 31.93], [-11.75, 0.63, 31.84], [-11.43, 1.18, 28.64], [-9.68, 3.36, 29.22]], "largest_force_eV_per_A": 0.034}, "notes_on_the_results": {"warnings": ["The joined cell has rearranged, moving an atom of F in CsF by 1.5 Å, and another search could end elsewhere."]}, "run_times": ["structure search with the learned potential PET-MAD and D3 (382 atoms): 1,180 s on 16 vCPUs (Intel Xeon).", "r²SCAN+rVV10 potentials and edges of a bulk crystal in our DFT code (32 atoms): 26 s on 16 vCPUs (AMD EPYC).", "HSE06 band edges of a bulk crystal in our DFT code (32 atoms): 62 s on 60 vCPUs (AMD EPYC).", "r²SCAN+rVV10 potentials and edges of a bulk crystal in our DFT code (2 atoms): 6 s on 16 vCPUs (AMD EPYC).", "HSE06 band edges of a bulk crystal in our DFT code (2 atoms): 6 s on 16 vCPUs (AMD EPYC).", "r²SCAN+rVV10 relaxation of a slab in our DFT code (382 atoms): 10,365 s on 60 vCPUs (Intel Xeon).", "r²SCAN+rVV10 single point of a slab in our DFT code (382 atoms): 3,750 s on 60 vCPUs (Intel Xeon).", "r²SCAN+rVV10 relaxation of a slab in our DFT code (256 atoms): 2,922 s on 16 vCPUs (AMD EPYC).", "r²SCAN+rVV10 single point of a slab in our DFT code (256 atoms): 602 s on 16 vCPUs (AMD EPYC).", "r²SCAN+rVV10 relaxation of a slab in our DFT code (126 atoms): 218 s on 16 vCPUs (Intel Xeon).", "r²SCAN+rVV10 single point of a slab in our DFT code (126 atoms): 71 s on 16 vCPUs (AMD EPYC)."]}